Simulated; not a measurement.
{"material": "Ibam Ba₂ZnAs₂(110) on Pmn2₁ Cu₃PSe₄(010)", "family": "junctions of semiconductors and insulators", "design": {"substrate": "Cu3PSe4", "film": "Ba2ZnAs2", "fit": 1}, "method": "One abrupt interface between two stoichiometric slabs in vacuum, at 0 K, with the film strained to the substrate. Indices are on the axes of each space group's standard setting. Each crystal was relaxed beforehand in r²SCAN+rVV10 in VASP. The learned potential PET-MAD ranked its faces and endings, and with D3 chose the arrangement, and but for magnetic metals and some other magnets set the film's thinning and inner displacements and each slab's far face, which DFT holds as they are. r²SCAN+rVV10 in our DFT code (PAW, 480 eV, dipole correction) relaxed up to 6 Å on each side of the interface, and the same atoms of each slab alone, for up to three pairs of endings. The values are those of the pair with the highest work of separation less the cost of its two cuts, which is the potential's less what the bare slabs gain in DFT. Band edges are those of the unstrained bulk crystals in HSE06, plus any spin–orbit shift from r²SCAN in VASP, lined up by the atoms' potentials in each slab's middle, and followed to the interface along any field there.", "check_against_measurements": {"summary": "The valence offsets were compared with published measurements on 103 pairs, whatever face was measured, and the conduction offsets on 40, many of them derived from measured gaps. They were 0.91 and 0.93 eV off (root mean square). Half of the valence offsets were within 0.38 eV, but 19 missed by over 1 eV, and the worst by 3.9 eV. Sorted afterwards, those with a face that is said to be made neutral by a partly filled plane, or with a warning of a field, did no better than predicting no change, and those with a gap of over 6 eV were about 1.2 eV off. The work and the dipole are unchecked. About a fifth of the library was added after this comparison: most of its magnets, ordered alloys and semimetals, every crystal of over 24 atoms, and those with Pr, Nd or a noble gas.", "properties": {"valence offset": {"bar": "missed, with a mean error in a change of 0.92 eV, against a bar of 0.35 and 1.76 for predicting no change", "least_change_taken_as_resolved": "0.95 eV"}, "conduction offset": {"bar": "missed, with a mean error in a change of 0.70 eV, against a bar of 0.35 and 1.42 for predicting no change", "least_change_taken_as_resolved": "0.95 eV"}}}, "known_limit": "Our DFT code often warns that a k-mesh, which is shifted off Γ, lacks the crystal's symmetry. For 107 bulk crystals with that warning, the HSE06 gaps were within 0.1 eV of VASP's. Its effect on the slabs is untested.", "warnings": ["Nothing tests how far the two crystals would react in time, or whether this interface could be grown. Other faces, endings or oxygen contents can give very different values."], "caution": "Some of these results are doubtful; see the notes after them.", "substrate": {"formula": "Cu3PSe4", "space_group": "Pmn2_1", "lattice_lengths_A": [7.638, 6.639, 6.357], "face": "(010)", "cells_in_the_ending": 1, "outer_planes_before_relaxing": "Cu₂Se₂, CuPSe₂ at 1.2 Å", "on_the_relaxed_bare_face": "each element's outermost atom lies at a depth of 0.0 Å for Se, 0.9 Å for Cu and 1.1 Å for P", "hse06_gap_eV": 1.07, "r2scan_rvv10_gap_without_spin_orbit_coupling_eV": 0.37, "spin_orbit_coupling_included": true, "bare_ionisation_energy_eV": 5.28, "bare_electron_affinity_eV": 4.21}, "film": {"formula": "Ba2ZnAs2", "space_group": "Ibam", "lattice_lengths_A": [6.881, 13.437, 6.543], "face": "(110)", "cells_in_the_ending": 1, "outer_planes_before_relaxing": "Ba, As at 0.8 Å, Ba at 1.7 Å, As at 2.1 Å", "on_the_relaxed_bare_face": "each element's outermost atom lies at a depth of 0.0 Å for Ba, 0.7 Å for As and 2.6 Å for Zn", "note": "The lattice lengths are the unstrained crystal's, and the bare levels the strained film's.", "hse06_gap_eV": 1.12, "r2scan_rvv10_gap_without_spin_orbit_coupling_eV": 0.87, "spin_orbit_coupling_included": true, "bare_ionisation_energy_eV": 2.46, "bare_electron_affinity_eV": 1.34}, "fit": "2 cells of Ba₂ZnAs₂(110) on 2 of Cu₃PSe₄(010), with [001] along [001], in 97.1 Å² and 208 atoms; the film is strained by +1.2% and −2.9% in the plane and +0.6% along its normal", "values": {"valence_offset_eV": 0.76, "conduction_offset_eV": 0.8, "work_of_separation_J_per_m2": 0.7, "shortest_distance_across_A": 2.36, "interface_dipole_eV": -2.06, "alignment": "staggered (type II), with the lower conduction edge in Cu₃PSe₄ and the higher valence edge in Ba₂ZnAs₂"}, "standard_errors": {"valence_offset_eV": 0.2, "conduction_offset_eV": 0.2, "interface_dipole_eV": 0.2}, "definitions": {"valence_offset_eV": "The film's valence edge less the substrate's.", "conduction_offset_eV": "The film's conduction edge less the substrate's.", "work_of_separation_J_per_m2": "The energy to part the interface into two relaxed slabs, with the film still strained.", "shortest_distance_across_A": "The shortest distance between an atom of the substrate and one of the film.", "interface_dipole_eV": "How far joining raises the film's levels against the substrate's, from where a common vacuum level puts them.", "standard_errors": "Rough allowances for tied endings, a field in a slab, charge in r²SCAN's bands or a semimetal's gap on the k-mesh. They aren't statistical, and leave out the method's own error."}, "search": ["the learned potential PET-MAD, with D3's dispersion, relaxed 32 placings, and has a work of separation of 0.75 J/m² for this one", "Cu₃PSe₄ ends, before relaxing and in one cell of its face, in Cu₂Se₂, CuPSe₂ at 1.2 Å", "Ba₂ZnAs₂ ends, before relaxing and in one cell of its face, in Ba, As at 0.8 Å, Ba at 1.7 Å, As at 2.1 Å"], "other_endings": [], "bonding": "shortest distance across 2.36 Å (As–Cu, the film's atom first); contacts within 1.17 times their covalent radii and 0.7 Å of both atoms' shortest: As–Cu 1.0 per nm² at 2.36 Å, As–Se 1.0 per nm² at 2.48 Å, Ba–Se 5.1 per nm² at 3.12–3.66 Å, Ba–Cu 4.1 per nm² at 3.31–3.85 Å", "structure": {"cell_A": [[6.357, 0.0, 0.0], [0.0, 15.276, 0.0], [0.0, 0.0, 64.0]], "symbols": "Se Se Cu Cu Se P Cu Se Se Cu P Se Cu Cu Se Se Se Se Cu Cu Se P Cu Se Se Cu P Se Cu Cu Se Se Se Se Cu Cu Se P Cu Se Se Cu P Se Cu Cu Se Se Se Se Cu Cu Se P Cu Se Se Cu P Se Cu Cu Se Se Se Se Cu Cu Se P Cu Se Se Cu P Se Cu Cu Se Se Se Se Cu Cu Se P Cu Se Se Cu P Se Cu Cu Se Se Se Se Cu Cu Se P Cu Se Se Cu P Se Cu Cu Se Se Se Se Cu Cu Se P Cu Se Se Cu P Se Cu Cu Se Se Ba As Ba As Zn Zn As Ba As Ba Ba As Ba As Zn Zn As Ba As Ba Ba As Ba As Zn Zn As Ba As Ba Ba As Ba As Zn Zn As Ba As Ba Ba As Ba As Zn Zn As Ba As Ba Ba As Ba As Zn Zn As Ba As Ba Ba As Ba As Zn Zn As Ba As Ba Ba As Ba As Zn Zn As Ba As Ba", "substrate_atoms": 128, "positions_from_the_learned_potential_A": [[5.7, 2.01, 6.99], [5.69, 5.64, 6.99], [3.59, 1.85, 7.92], [3.58, 5.79, 7.92], [2.31, 3.82, 7.89], [0.05, 3.83, 8.12], [6.12, 0.01, 8.28], [2.3, 15.28, 8.48], [5.61, 3.82, 10.26], [3.2, 3.82, 10.14], [3.19, 0.0, 10.54], [5.46, 15.28, 10.57], [0.09, 1.96, 11.47], [0.09, 5.67, 11.47], [2.46, 1.86, 11.56], [2.46, 5.78, 11.56], [5.63, 1.96, 13.72], [5.63, 5.68, 13.72], [3.27, 1.87, 13.82], [3.27, 5.76, 13.82], [2.29, 3.82, 14.76], [0.02, 3.82, 14.81], [0.0, 0.0, 14.94], [2.4, 0.0, 15.0], [5.58, 3.82, 16.92], [3.18, 3.82, 16.98], [3.2, 0.0, 17.11], [5.47, 0.0, 17.16], [0.09, 1.94, 18.1], [0.09, 5.69, 18.1], [2.46, 1.86, 18.2], [2.46, 5.78, 18.2], [5.63, 1.96, 20.36], [5.63, 5.68, 20.36], [3.27, 1.87, 20.46], [3.27, 5.76, 20.46], [2.29, 3.82, 21.4], [0.02, 3.82, 21.45], [0.0, 0.0, 21.58], [2.4, 0.0, 21.64], [5.58, 3.82, 23.56], [3.18, 3.82, 23.61], [3.2, 0.0, 23.75], [5.47, 0.0, 23.79], [0.09, 1.94, 24.74], [0.09, 5.69, 24.74], [2.46, 1.86, 24.84], [2.46, 5.78, 24.84], [5.71, 1.91, 27.06], [5.64, 5.7, 27.03], [3.36, 1.98, 27.02], [3.26, 5.8, 27.09], [2.29, 3.84, 28.0], [0.01, 3.82, 28.07], [0.18, 15.18, 28.51], [2.54, 0.08, 28.18], [5.5, 3.69, 30.18], [3.07, 3.58, 30.23], [3.17, 14.94, 30.3], [5.53, 15.09, 30.7], [0.39, 1.81, 30.73], [6.09, 5.35, 31.85], [2.55, 1.56, 31.52], [2.14, 5.7, 31.18], [5.7, 9.65, 6.99], [5.69, 13.28, 6.99], [3.59, 9.48, 7.92], [3.58, 13.42, 7.92], [2.31, 11.45, 7.89], [0.05, 11.46, 8.12], [6.12, 7.65, 8.28], [2.3, 7.64, 8.48], [5.61, 11.46, 10.26], [3.2, 11.46, 10.14], [3.19, 7.64, 10.54], [5.46, 7.64, 10.57], [0.09, 9.6, 11.47], [0.09, 13.31, 11.47], [2.46, 9.49, 11.56], [2.46, 13.42, 11.56], [5.63, 9.6, 13.72], [5.63, 13.31, 13.72], [3.27, 9.51, 13.82], [3.27, 13.4, 13.82], [2.29, 11.46, 14.76], [0.02, 11.46, 14.81], [0.0, 7.64, 14.94], [2.4, 7.64, 15.0], [5.58, 11.46, 16.92], [3.18, 11.46, 16.98], [3.2, 7.64, 17.11], [5.47, 7.64, 17.16], [0.09, 9.58, 18.1], [0.09, 13.33, 18.1], [2.46, 9.49, 18.2], [2.46, 13.42, 18.2], [5.63, 9.6, 20.36], [5.63, 13.31, 20.36], [3.27, 9.51, 20.46], [3.27, 13.4, 20.46], [2.29, 11.46, 21.4], [0.02, 11.46, 21.45], [0.0, 7.64, 21.58], [2.4, 7.64, 21.64], [5.58, 11.46, 23.56], [3.18, 11.46, 23.61], [3.2, 7.64, 23.75], [5.47, 7.64, 23.79], [0.09, 9.58, 24.74], [0.09, 13.33, 24.74], [2.46, 9.49, 24.84], [2.46, 13.42, 24.84], [5.66, 9.54, 26.98], [5.67, 13.34, 27.01], [3.29, 9.6, 27.08], [3.29, 13.38, 27.08], [2.32, 11.49, 28.15], [0.03, 11.43, 27.94], [0.03, 7.65, 28.4], [2.42, 7.71, 28.23], [5.45, 11.3, 29.97], [2.33, 11.29, 30.51], [3.11, 7.53, 30.36], [5.4, 7.37, 30.61], [0.29, 9.39, 30.67], [0.61, 13.21, 30.45], [2.42, 9.24, 31.74], [2.37, 12.98, 32.22], [5.67, 3.3, 57.01], [2.5, 3.3, 56.33], [2.49, 0.1, 55.45], [5.68, 0.83, 54.99], [0.96, 2.73, 54.38], [4.03, 2.73, 54.39], [2.5, 12.29, 53.92], [5.67, 13.07, 53.52], [2.5, 2.04, 52.51], [5.67, 1.97, 51.71], [2.5, 14.26, 51.03], [5.67, 14.15, 50.21], [2.5, 3.21, 49.31], [5.68, 3.97, 48.87], [4.1, 13.52, 48.29], [0.9, 13.52, 48.29], [2.5, 0.15, 47.71], [5.67, 0.91, 47.27], [5.68, 12.88, 46.37], [2.5, 12.78, 45.55], [2.5, 2.16, 44.87], [5.67, 2.05, 44.05], [5.68, 14.02, 43.15], [2.5, 14.78, 42.71], [4.1, 1.42, 42.13], [0.9, 1.41, 42.13], [2.5, 3.32, 41.54], [5.67, 4.08, 41.11], [5.68, 0.78, 40.21], [2.5, 0.68, 39.39], [5.67, 12.97, 38.71], [2.42, 12.89, 37.89], [5.51, 2.14, 36.84], [2.31, 2.65, 36.57], [4.6, 5.68, 35.97], [0.93, 4.88, 36.07], [5.5, 14.26, 35.5], [2.3, 15.04, 34.82], [5.83, 4.56, 34.09], [2.75, 3.98, 33.68], [2.5, 10.94, 57.01], [5.68, 10.93, 56.33], [5.67, 7.74, 55.45], [2.5, 8.47, 54.99], [4.14, 10.36, 54.38], [0.85, 10.36, 54.39], [5.68, 4.65, 53.92], [2.5, 5.43, 53.52], [5.68, 9.68, 52.51], [2.5, 9.61, 51.71], [5.67, 6.62, 51.03], [2.5, 6.51, 50.21], [5.68, 10.85, 49.31], [2.5, 11.61, 48.87], [0.92, 5.88, 48.29], [4.07, 5.88, 48.29], [5.67, 7.78, 47.71], [2.5, 8.55, 47.27], [2.5, 5.24, 46.37], [5.67, 5.14, 45.55], [5.67, 9.79, 44.87], [2.5, 9.69, 44.05], [2.5, 6.38, 43.15], [5.68, 7.15, 42.71], [0.92, 9.05, 42.13], [4.07, 9.05, 42.13], [5.67, 10.96, 41.54], [2.5, 11.72, 41.11], [2.5, 8.42, 40.21], [5.67, 8.32, 39.39], [2.5, 5.33, 38.71], [5.7, 5.24, 38.07], [2.48, 9.64, 37.06], [5.59, 10.36, 36.46], [0.73, 12.34, 35.98], [3.99, 12.34, 36.01], [2.5, 6.76, 35.69], [0.11, 7.89, 33.97], [2.26, 11.5, 34.21], [5.45, 12.15, 33.11]], "relaxed_positions_A": [[5.7, 2.01, 6.99], [5.69, 5.64, 6.99], [3.59, 1.85, 7.92], [3.58, 5.79, 7.92], [2.31, 3.82, 7.89], [0.05, 3.83, 8.12], [6.12, 0.01, 8.28], [2.3, 15.28, 8.48], [5.61, 3.82, 10.26], [3.2, 3.82, 10.14], [3.19, 0.0, 10.54], [5.46, 15.28, 10.57], [0.09, 1.96, 11.47], [0.09, 5.67, 11.47], [2.46, 1.86, 11.56], [2.46, 5.78, 11.56], [5.63, 1.96, 13.72], [5.63, 5.68, 13.72], [3.27, 1.87, 13.82], [3.27, 5.76, 13.82], [2.29, 3.82, 14.76], [0.02, 3.82, 14.81], [0.0, 0.0, 14.94], [2.4, 0.0, 15.0], [5.58, 3.82, 16.92], [3.18, 3.82, 16.98], [3.2, 0.0, 17.11], [5.47, 0.0, 17.16], [0.09, 1.94, 18.1], [0.09, 5.69, 18.1], [2.46, 1.86, 18.2], [2.46, 5.78, 18.2], [5.63, 1.96, 20.36], [5.63, 5.68, 20.36], [3.27, 1.87, 20.46], [3.27, 5.76, 20.46], [2.29, 3.82, 21.4], [0.02, 3.82, 21.45], [0.0, 0.0, 21.58], [2.4, 0.0, 21.64], [5.58, 3.82, 23.56], [3.18, 3.82, 23.61], [3.2, 0.0, 23.75], [5.47, 0.0, 23.79], [0.09, 1.94, 24.74], [0.09, 5.69, 24.74], [2.46, 1.86, 24.84], [2.46, 5.78, 24.84], [5.7, 1.9, 27.04], [5.64, 5.71, 27.03], [3.36, 1.97, 27.05], [3.27, 5.84, 27.1], [2.3, 3.86, 27.97], [0.02, 3.81, 28.08], [0.12, 15.18, 28.51], [2.48, 0.06, 28.13], [5.52, 3.71, 30.2], [3.11, 3.62, 30.19], [3.07, 14.97, 30.28], [5.44, 15.03, 30.67], [0.28, 1.74, 30.73], [6.11, 5.31, 31.92], [2.5, 1.62, 31.42], [2.15, 5.7, 31.17], [5.7, 9.65, 6.99], [5.69, 13.28, 6.99], [3.59, 9.48, 7.92], [3.58, 13.42, 7.92], [2.31, 11.45, 7.89], [0.05, 11.46, 8.12], [6.12, 7.65, 8.28], [2.3, 7.64, 8.48], [5.61, 11.46, 10.26], [3.2, 11.46, 10.14], [3.19, 7.64, 10.54], [5.46, 7.64, 10.57], [0.09, 9.6, 11.47], [0.09, 13.31, 11.47], [2.46, 9.49, 11.56], [2.46, 13.42, 11.56], [5.63, 9.6, 13.72], [5.63, 13.31, 13.72], [3.27, 9.51, 13.82], [3.27, 13.4, 13.82], [2.29, 11.46, 14.76], [0.02, 11.46, 14.81], [0.0, 7.64, 14.94], [2.4, 7.64, 15.0], [5.58, 11.46, 16.92], [3.18, 11.46, 16.98], [3.2, 7.64, 17.11], [5.47, 7.64, 17.16], [0.09, 9.58, 18.1], [0.09, 13.33, 18.1], [2.46, 9.49, 18.2], [2.46, 13.42, 18.2], [5.63, 9.6, 20.36], [5.63, 13.31, 20.36], [3.27, 9.51, 20.46], [3.27, 13.4, 20.46], [2.29, 11.46, 21.4], [0.02, 11.46, 21.45], [0.0, 7.64, 21.58], [2.4, 7.64, 21.64], [5.58, 11.46, 23.56], [3.18, 11.46, 23.61], [3.2, 7.64, 23.75], [5.47, 7.64, 23.79], [0.09, 9.58, 24.74], [0.09, 13.33, 24.74], [2.46, 9.49, 24.84], [2.46, 13.42, 24.84], [5.67, 9.52, 26.98], [5.66, 13.34, 27.0], [3.31, 9.62, 27.07], [3.29, 13.36, 27.09], [2.32, 11.49, 28.18], [0.02, 11.43, 27.98], [0.03, 7.64, 28.42], [2.43, 7.73, 28.24], [5.45, 11.31, 30.0], [2.4, 11.28, 30.55], [3.1, 7.54, 30.39], [5.41, 7.37, 30.63], [0.31, 9.39, 30.67], [0.65, 13.22, 30.52], [2.41, 9.24, 31.79], [2.37, 12.98, 32.25], [5.68, 3.36, 57.06], [2.5, 3.36, 56.38], [2.5, 0.16, 55.5], [5.68, 0.9, 55.04], [0.96, 2.79, 54.43], [4.03, 2.79, 54.43], [2.5, 12.36, 53.97], [5.68, 13.13, 53.57], [2.5, 2.1, 52.55], [5.68, 2.03, 51.76], [2.5, 14.32, 51.08], [5.68, 14.21, 50.26], [2.5, 3.27, 49.36], [5.68, 4.04, 48.92], [4.1, 13.58, 48.34], [0.9, 13.58, 48.34], [2.5, 0.21, 47.75], [5.68, 0.97, 47.32], [5.68, 12.94, 46.42], [2.5, 12.84, 45.6], [2.5, 2.22, 44.92], [5.68, 2.11, 44.1], [5.68, 14.08, 43.2], [2.5, 14.85, 42.76], [4.1, 1.48, 42.17], [0.9, 1.48, 42.18], [2.5, 3.38, 41.59], [5.68, 4.15, 41.16], [5.68, 0.84, 40.26], [2.5, 0.74, 39.43], [5.68, 13.03, 38.75], [2.42, 12.96, 37.91], [5.57, 2.17, 36.91], [2.37, 2.7, 36.61], [4.53, 5.55, 36.0], [0.95, 4.94, 36.08], [5.53, 14.27, 35.47], [2.33, 15.05, 34.88], [5.84, 4.46, 34.11], [2.74, 3.95, 33.68], [2.5, 11.0, 57.06], [5.68, 11.0, 56.38], [5.67, 7.8, 55.5], [2.5, 8.53, 55.04], [4.14, 10.43, 54.43], [0.85, 10.43, 54.43], [5.68, 4.72, 53.97], [2.5, 5.49, 53.57], [5.68, 9.74, 52.55], [2.5, 9.67, 51.76], [5.68, 6.68, 51.08], [2.5, 6.58, 50.26], [5.68, 10.91, 49.36], [2.5, 11.67, 48.92], [0.92, 5.94, 48.34], [4.08, 5.94, 48.34], [5.68, 7.85, 47.75], [2.5, 8.61, 47.32], [2.5, 5.31, 46.42], [5.68, 5.21, 45.6], [5.68, 9.86, 44.92], [2.5, 9.75, 44.1], [2.5, 6.45, 43.2], [5.68, 7.21, 42.76], [0.92, 9.12, 42.17], [4.08, 9.11, 42.18], [5.68, 11.02, 41.59], [2.5, 11.78, 41.16], [2.5, 8.48, 40.26], [5.68, 8.38, 39.43], [2.5, 5.39, 38.75], [5.73, 5.31, 38.07], [2.49, 9.66, 37.12], [5.6, 10.37, 36.44], [0.76, 12.36, 36.04], [4.01, 12.36, 36.07], [2.55, 6.8, 35.6], [-0.04, 7.82, 34.1], [2.26, 11.48, 34.21], [5.46, 12.03, 33.2]], "largest_force_eV_per_A": 0.029}, "notes_on_the_results": {"warnings": ["In r²SCAN's narrower gaps the two crystals' bands overlap, so charge that passes between them may make the offsets too small.", "The joined cell has rearranged, moving an atom of Ba in Ba₂ZnAs₂ by 1.2 Å, and another search could end elsewhere."]}, "run_times": ["structure search with the learned potential PET-MAD and D3 (208 atoms): 378 s on 16 vCPUs (AMD EPYC).", "r²SCAN+rVV10 potentials and edges of a bulk crystal in our DFT code, 2 runs (10 to 16 atoms): 9 to 11 s each on 16 vCPUs (AMD EPYC).", "HSE06 band edges of a bulk crystal in our DFT code, 2 runs (10 to 16 atoms): 11 to 13 s each on 16 vCPUs (AMD EPYC).", "r²SCAN+rVV10 relaxation of a slab in our DFT code, 3 runs (80 to 208 atoms): 194 to 2,868 s each on 16 vCPUs (AMD EPYC).", "r²SCAN+rVV10 single point of a slab in our DFT code, 3 runs (80 to 208 atoms): 85 to 911 s each on 16 vCPUs (AMD EPYC)."]}